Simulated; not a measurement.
{"formula": "Gd6PoO12", "space_group": "R-3", "property": "effective masses", "method": {"name": "r²SCAN without spin–orbit coupling or phonons, as the bare bands' conductivity masses, averaged over each edge's carriers at 300 K", "program": "The DFT code and BoltzTraP2 26.3.1"}, "notes": ["A carrier's mass is the harmonic mean over directions.", "The distance to the next band is the least at one k-point, among the states within 0.1 eV of the edge.", "The moments are held in their order, which a real crystal may have lost at 300 K. Another order, even of nearly the same energy, can halve or double a heavy mass.", "Coordinates of k are in the reciprocal axes of the conventional cell.", "The remaining notes are on the crystal's structure and ground state.", "Nearly all the compounds of Po from which the hull is built are copies of like elements' compounds, so a missing competing phase is likelier than usual.", "r²SCAN can choose the wrong magnetic order, or give one to a crystal that really has none."], "caution": "Some of these results are doubtful; see the notes after them.", "values": {"electron_mass_mₑ": 1.3, "electron_masses_by_direction_mₑ": {"in the ab plane": 1.1, "along c": 1.9}, "electron_density_of_states_mass_mₑ": 1.2, "effective_density_of_conduction_states_at_300_K_per_cm3": 3.3e+19, "conduction_bottom_at": "Γ", "distance_to_the_next_conduction_band_of_its_spin_eV": 3.08, "hole_mass_mₑ": 5.5, "hole_masses_by_direction_mₑ": {"in the ab plane": 4.2, "along c": 12}, "hole_density_of_states_mass_mₑ": 15, "effective_density_of_valence_states_at_300_K_per_cm3": 1.5e+21, "valence_top_at": "near k = (0.44, −0.33, 0.29)", "distance_to_the_next_valence_band_of_its_spin_eV": 0.02}, "structure": {"cell": {"a": 10.019, "c": 9.541}, "sites": [["Gd", "18f", 0.041, 0.2528, 0.6432], ["Po", "3a", 0, 0, 0], ["O", "18f", 0.0325, 0.2232, 0.4007], ["O", "18f", 0.042, 0.1927, 0.8877]], "relaxed_in": "r²SCAN", "starting_structure": "a guess, made by putting other elements into another crystal's structure, with its cell estimated from like compounds, by learned potentials and a fit to DFT's volumes"}, "ground_state": {"method": "r²SCAN", "program": "dft", "energy_above_hull_meV_per_atom": 0, "magnetic_order": "antiferromagnetic"}, "notes_on_the_results": {"notes": ["The gap of these bands, 1.53 eV, is well under HSE06's, 2.58, so their edges may be other states than the real ones, or have other shapes.", "The remaining notes are on the crystal's structure and ground state.", "Spin–orbit coupling narrows the gap in r²SCAN little, if at all. In our tests on such compounds of Pb, Bi or Po, that gap was typically 20 to 30% narrower than HSE06's, which may itself be too wide."], "on_the_method": {"known_error": "We have no test on magnets or on bands as narrow as its holes', whose masses depend strongly on the functional, and whose real carriers often hop as small polarons."}}, "run_times": {"this_property": ["r²SCAN single point with band energies, 6 runs (19 atoms, 160 k-points, spin-polarised): from 1.7 min (bands at 34 k-points) to 5.1 min (bands at 320 k-points) on 16 vCPUs (Intel Xeon), summing to 21 min.", "BoltzTraP2, band interpolation and Boltzmann transport (19 atoms, 12 bands, 516 irreducible k-points): 5 s on 4 vCPUs (AMD EPYC).", "Together these used 5.7 vCPU-hours."]}}